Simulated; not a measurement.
{"series": "On bare hexagonal La₂O₃(0001), one La atom takes 3 Cl and then one PMe₃ after another", "what_changes": "their number", "about": "These values are gathered from the members' own records, and the series may have further members that aren't given here. A pair of members is compared in the methods that have both. The methods disagree on it if two put it in opposite orders, each by more than any stated margin, and it's otherwise too close to tell if one is within that margin. Signs are counted likewise. A percentage is null where the mean size is within the margin. Agreement between methods doesn't show that they're right.", "quantities": [{"quantity": "the energy to take up the last ligand, in eV", "methods_and_checks": ["A model of a step in thermal atomic layer etching. Materials and reagents are varied systematically, so this pair needn't be a known or workable etch. Each value is the energy of its equation's right side less the left, so a large positive one is a very unfavourable step. What isn't in square brackets is a gas. Each gas is the one written molecule, though some would condense or form dimers, as those of Al and Ga do strongly. Plane-wave PAW DFT, with no zero-point terms. Learned potentials proposed the structures, r²SCAN+rVV10 converged them, and any other method is a single point on those. RPBE has no dispersion term, so can put a state that dispersion binds, as it does a large adsorbed molecule, far too high. This sort of step hasn't been checked against measurements on surfaces. With two or more ligands on the atom, one search alone can miss a far lower form. "], "members": [{"member": "1", "note": "[La with 3 Cl, 3 H] + PMe₃ → [La with 3 Cl and 1 PMe₃, 3 H]. With 3 Cl, 1 of the surface's own O has changed site. That state's energy includes this, on which the methods can differ much. PMe₃ is trimethylphosphine. By DFT, the surface with 3 Cl and 1 PMe₃ on its La atom and 3 H on its O atoms is metastable by about 0.3 eV. Its own record lists a doubt.", "r²SCAN+rVV10": -0.59, "HSE06-D3(BJ)": -0.64, "rev-vdW-DF2": -0.5, "RPBE": 0.17, "ωB97M-V": -0.51}, {"member": "2", "note": "[La with 3 Cl and 1 PMe₃, 3 H] + PMe₃ → [La with 3 Cl and 2 PMe₃, 3 H]. PMe₃ is trimethylphosphine. By a learned potential, the surface with 3 Cl and 2 PMe₃ on its La atom and 3 H on its O atoms is metastable by about 1.2 eV.", "r²SCAN+rVV10": -0.41, "HSE06-D3(BJ)": -0.55, "rev-vdW-DF2": -0.33, "RPBE": 0.49, "ωB97M-V": -0.46}], "agreement": {"margin": 0.03, "all methods but RPBE": {"on_each_member's_sign": {"agree": 2, "disagree": 0}, "on_each_pair's_order": {"agree": 1, "disagree": 0}}, "all methods": {"on_each_member's_sign": {"agree": 0, "disagree": 2}, "on_each_pair's_order": {"agree": 1, "disagree": 0}}, "HSE06-D3(BJ) against r²SCAN+rVV10": {"on_each_member's_sign": {"agree": 2, "disagree": 0}, "on_each_pair's_order": {"agree": 1, "disagree": 0}, "mean_difference": -0.095, "mean_absolute_difference_as_percent_of_the_mean_size": 19.0, "mean_absolute_difference_in_changes_between_members_as_percent_of_their_mean_size": 50.0}, "rev-vdW-DF2 against r²SCAN+rVV10": {"on_each_member's_sign": {"agree": 2, "disagree": 0}, "on_each_pair's_order": {"agree": 1, "disagree": 0}, "mean_difference": 0.085, "mean_absolute_difference_as_percent_of_the_mean_size": 17.0, "mean_absolute_difference_in_changes_between_members_as_percent_of_their_mean_size": 5.6}, "ωB97M-V against r²SCAN+rVV10": {"on_each_member's_sign": {"agree": 2, "disagree": 0}, "on_each_pair's_order": {"agree": 1, "disagree": 0}, "mean_difference": 0.015, "mean_absolute_difference_as_percent_of_the_mean_size": 13.0, "mean_absolute_difference_in_changes_between_members_as_percent_of_their_mean_size": 72.2}, "RPBE against r²SCAN+rVV10": {"on_each_member's_sign": {"agree": 0, "disagree": 2}, "on_each_pair's_order": {"agree": 1, "disagree": 0}, "mean_difference": 0.83, "mean_absolute_difference_as_percent_of_the_mean_size": 166.0, "mean_absolute_difference_in_changes_between_members_as_percent_of_their_mean_size": 77.8}}}, {"quantity": "the energy for the atom to leave with its ligands, in eV", "methods_and_checks": ["A model of a step in thermal atomic layer etching. Materials and reagents are varied systematically, so this pair needn't be a known or workable etch. Each value is the energy of its equation's right side less the left, so a large positive one is a very unfavourable step. What isn't in square brackets is a gas. Each gas is the one written molecule, though some would condense or form dimers, as those of Al and Ga do strongly. Plane-wave PAW DFT, with no zero-point terms. Learned potentials proposed the structures, r²SCAN+rVV10 converged them, and any other method is a single point on those. RPBE has no dispersion term, so can put a state that dispersion binds, as it does a large adsorbed molecule, far too high. This sort of step hasn't been checked against measurements on surfaces. With two or more ligands on the atom, one search alone can miss a far lower form. "], "members": [{"member": "1", "note": "[La with 3 Cl and 1 PMe₃, 3 H] → [vacancy, 3 H] + LaCl₃(PMe₃). By DFT, the surface with 3 Cl and 1 PMe₃ on its La atom and 3 H on its O atoms is metastable by about 0.3 eV. Its own record lists a doubt.", "r²SCAN+rVV10": 4.78, "HSE06-D3(BJ)": 5.26, "rev-vdW-DF2": 4.12, "RPBE": 1.55, "ωB97M-V": 4.93}, {"member": "2", "note": "[La with 3 Cl and 2 PMe₃, 3 H] → [vacancy, 3 H] + LaCl₃(PMe₃)₂. By a learned potential, the surface with 3 Cl and 2 PMe₃ on its La atom and 3 H on its O atoms is metastable by about 1.2 eV.", "r²SCAN+rVV10": 4.22, "HSE06-D3(BJ)": 4.78, "rev-vdW-DF2": 3.58, "RPBE": 0.5, "ωB97M-V": 4.41}], "agreement": {"margin": 0.03, "all methods but RPBE": {"on_each_member's_sign": {"agree": 2, "disagree": 0}, "on_each_pair's_order": {"agree": 1, "disagree": 0}}, "all methods": {"on_each_member's_sign": {"agree": 2, "disagree": 0}, "on_each_pair's_order": {"agree": 1, "disagree": 0}}, "HSE06-D3(BJ) against r²SCAN+rVV10": {"on_each_member's_sign": {"agree": 2, "disagree": 0}, "on_each_pair's_order": {"agree": 1, "disagree": 0}, "mean_difference": 0.52, "mean_absolute_difference_as_percent_of_the_mean_size": 11.6, "mean_absolute_difference_in_changes_between_members_as_percent_of_their_mean_size": 14.3}, "rev-vdW-DF2 against r²SCAN+rVV10": {"on_each_member's_sign": {"agree": 2, "disagree": 0}, "on_each_pair's_order": {"agree": 1, "disagree": 0}, "mean_difference": -0.65, "mean_absolute_difference_as_percent_of_the_mean_size": 14.4, "mean_absolute_difference_in_changes_between_members_as_percent_of_their_mean_size": 3.6}, "ωB97M-V against r²SCAN+rVV10": {"on_each_member's_sign": {"agree": 2, "disagree": 0}, "on_each_pair's_order": {"agree": 1, "disagree": 0}, "mean_difference": 0.17, "mean_absolute_difference_as_percent_of_the_mean_size": 3.8, "mean_absolute_difference_in_changes_between_members_as_percent_of_their_mean_size": 7.1}, "RPBE against r²SCAN+rVV10": {"on_each_member's_sign": {"agree": 2, "disagree": 0}, "on_each_pair's_order": {"agree": 1, "disagree": 0}, "mean_difference": -3.48, "mean_absolute_difference_as_percent_of_the_mean_size": 77.2, "mean_absolute_difference_in_changes_between_members_as_percent_of_their_mean_size": 87.5}}}, {"quantity": "the energy of the whole removal from this site, in eV", "methods_and_checks": ["A model of a step in thermal atomic layer etching. Materials and reagents are varied systematically, so this pair needn't be a known or workable etch. Each value is the energy of its equation's right side less the left, so a large positive one is a very unfavourable step. What isn't in square brackets is a gas. Each gas is the one written molecule, though some would condense or form dimers, as those of Al and Ga do strongly. Plane-wave PAW DFT, with no zero-point terms. Learned potentials proposed the structures, r²SCAN+rVV10 converged them, and any other method is a single point on those. RPBE has no dispersion term, so can put a state that dispersion binds, as it does a large adsorbed molecule, far too high. This sort of step hasn't been checked against measurements on surfaces. With two or more ligands on the atom, one search alone can miss a far lower form. "], "members": [{"member": "1", "note": "[surface] + 3 HCl + PMe₃ → [vacancy, 3 H] + LaCl₃(PMe₃). Its own record lists a doubt.", "r²SCAN+rVV10": -2.29, "HSE06-D3(BJ)": -2.31, "rev-vdW-DF2": -2.06, "RPBE": -2.53, "ωB97M-V": -2.15}, {"member": "2", "note": "[surface] + 3 HCl + 2 PMe₃ → [vacancy, 3 H] + LaCl₃(PMe₃)₂.", "r²SCAN+rVV10": -3.25, "HSE06-D3(BJ)": -3.34, "rev-vdW-DF2": -2.93, "RPBE": -3.09, "ωB97M-V": -3.13}], "agreement": {"margin": 0.03, "all methods but RPBE": {"on_each_member's_sign": {"agree": 2, "disagree": 0}, "on_each_pair's_order": {"agree": 1, "disagree": 0}}, "all methods": {"on_each_member's_sign": {"agree": 2, "disagree": 0}, "on_each_pair's_order": {"agree": 1, "disagree": 0}}, "HSE06-D3(BJ) against r²SCAN+rVV10": {"on_each_member's_sign": {"agree": 2, "disagree": 0}, "on_each_pair's_order": {"agree": 1, "disagree": 0}, "mean_difference": -0.055, "mean_absolute_difference_as_percent_of_the_mean_size": 2.0, "mean_absolute_difference_in_changes_between_members_as_percent_of_their_mean_size": 7.3}, "rev-vdW-DF2 against r²SCAN+rVV10": {"on_each_member's_sign": {"agree": 2, "disagree": 0}, "on_each_pair's_order": {"agree": 1, "disagree": 0}, "mean_difference": 0.275, "mean_absolute_difference_as_percent_of_the_mean_size": 9.9, "mean_absolute_difference_in_changes_between_members_as_percent_of_their_mean_size": 9.4}, "ωB97M-V against r²SCAN+rVV10": {"on_each_member's_sign": {"agree": 2, "disagree": 0}, "on_each_pair's_order": {"agree": 1, "disagree": 0}, "mean_difference": 0.13, "mean_absolute_difference_as_percent_of_the_mean_size": 4.7, "mean_absolute_difference_in_changes_between_members_as_percent_of_their_mean_size": 2.1}, "RPBE against r²SCAN+rVV10": {"on_each_member's_sign": {"agree": 2, "disagree": 0}, "on_each_pair's_order": {"agree": 1, "disagree": 0}, "mean_difference": -0.04, "mean_absolute_difference_as_percent_of_the_mean_size": 7.2, "mean_absolute_difference_in_changes_between_members_as_percent_of_their_mean_size": 41.7}}}, {"quantity": "the energy of the whole removal from the bulk crystal, in eV", "methods_and_checks": ["A model of a step in thermal atomic layer etching. Materials and reagents are varied systematically, so this pair needn't be a known or workable etch. Each value is the energy of its equation's right side less the left, so a large positive one is a very unfavourable step. What isn't in square brackets is a gas. Each gas is the one written molecule, though some would condense or form dimers, as those of Al and Ga do strongly. Plane-wave PAW DFT, with no zero-point terms. Learned potentials proposed the structures, r²SCAN+rVV10 converged them, and any other method is a single point on those. RPBE has no dispersion term, so can put a state that dispersion binds, as it does a large adsorbed molecule, far too high. This sort of step hasn't been checked against measurements on surfaces. With two or more ligands on the atom, one search alone can miss a far lower form. "], "members": [{"member": "1", "note": "[La's share of the crystal] + 3 HCl + PMe₃ → LaCl₃(PMe₃) + 1.5 H₂O. Its own record lists a doubt.", "r²SCAN+rVV10": -0.76, "HSE06-D3(BJ)": -0.74, "rev-vdW-DF2": -0.67, "RPBE": -1.42, "ωB97M-V": -0.58}, {"member": "2", "note": "[La's share of the crystal] + 3 HCl + 2 PMe₃ → LaCl₃(PMe₃)₂ + 1.5 H₂O.", "r²SCAN+rVV10": -1.72, "HSE06-D3(BJ)": -1.77, "rev-vdW-DF2": -1.54, "RPBE": -1.99, "ωB97M-V": -1.57}], "agreement": {"margin": 0.03, "all methods but RPBE": {"on_each_member's_sign": {"agree": 2, "disagree": 0}, "on_each_pair's_order": {"agree": 1, "disagree": 0}}, "all methods": {"on_each_member's_sign": {"agree": 2, "disagree": 0}, "on_each_pair's_order": {"agree": 1, "disagree": 0}}, "HSE06-D3(BJ) against r²SCAN+rVV10": {"on_each_member's_sign": {"agree": 2, "disagree": 0}, "on_each_pair's_order": {"agree": 1, "disagree": 0}, "mean_difference": -0.015, "mean_absolute_difference_as_percent_of_the_mean_size": 2.8, "mean_absolute_difference_in_changes_between_members_as_percent_of_their_mean_size": 7.3}, "rev-vdW-DF2 against r²SCAN+rVV10": {"on_each_member's_sign": {"agree": 2, "disagree": 0}, "on_each_pair's_order": {"agree": 1, "disagree": 0}, "mean_difference": 0.135, "mean_absolute_difference_as_percent_of_the_mean_size": 10.9, "mean_absolute_difference_in_changes_between_members_as_percent_of_their_mean_size": 9.4}, "ωB97M-V against r²SCAN+rVV10": {"on_each_member's_sign": {"agree": 2, "disagree": 0}, "on_each_pair's_order": {"agree": 1, "disagree": 0}, "mean_difference": 0.165, "mean_absolute_difference_as_percent_of_the_mean_size": 13.3, "mean_absolute_difference_in_changes_between_members_as_percent_of_their_mean_size": 3.1}, "RPBE against r²SCAN+rVV10": {"on_each_member's_sign": {"agree": 2, "disagree": 0}, "on_each_pair's_order": {"agree": 1, "disagree": 0}, "mean_difference": -0.465, "mean_absolute_difference_as_percent_of_the_mean_size": 37.5, "mean_absolute_difference_in_changes_between_members_as_percent_of_their_mean_size": 40.6}}}]}